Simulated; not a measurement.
{"subject": "The ideal tensile strength of the Σ3 (11-1)/(-1-15)[1-10] asymmetric tilt boundary of Cu (fcc)", "series": ["Tensile strength of grain boundaries in Cu (fcc): the misorientation of the (111) twin, on other planes through [1-10]", "Tensile strength of the Σ3 (11-1)/(-1-15)[1-10] asymmetric tilt boundary in fcc crystals"], "method": "Plane-wave PAW DFT in VASP 6.6.1 (our patched build, which its runs name), at 0 K, without vibrations or spin–orbit coupling. A periodic bicrystal is stretched along its boundaries' normal, with its width held at the bulk's and no shear strain, and its atoms are relaxed at each step. The strength is the highest normal stress on that path. r²SCAN, PBEsol and RPBE each have a path of their own, on their own lattice and with their own random shaking. The cell is too small for a crack or a dislocation to start locally, so this is an ideal strength, far above a real one. The cell has 39 sites, is 2.5 Å across at its narrowest, and has two equivalent boundaries about 14 Å apart. Their starting form was proposed by a search on potentials, relaxed by DFT in our DFT code, and scaled to VASP's lattice. Strains count from that clean cell's height. The steps are of 3% strain, until the stress has fallen by a fifth, or for three steps after its highest. A bicrystal goes on past such a fall while it has slid more than it has opened, and for up to six steps after its highest while its stress is rising again. Two more, of 1.5% and 0.75%, then start from the highest point so far, and from any earlier peak that it fell a fifth from. Each step's start is shaken by 0.02 Å, and relaxed without symmetry, by an optimiser of ours, to 0.008 eV/Å, or until its stress is 30% under the highest. So a stress that is marked as not fully relaxed shows only where we stopped, and might have fallen to nothing. No test for saddles follows, and the highest point usually lies slightly past an instability. The perfect crystal is stretched along the same direction, but unshaken and in its smallest cell, so no slip or longer wave can lower its strength. The datasets are Cu, the cutoff is 450 eV, and the Gaussian smearing is 0.15 eV. The bicrystal's mesh is 11×4×1. Stresses are corrected for the basis's own (Pulay) stress, which was found from the bulk's energies, and is +0.9 GPa in r²SCAN. The k-points that are listed for the lattice's runs are counted before the crystal's symmetry reduced them. The paths have no spin.", "known_errors": "In our tests, other shaking and a finer k-mesh changed 15 strengths of six boundaries by a median 2%, but one by over 10% (Cu with Bi), and moved Cu's stresses before the peak by up to 9% of its strength, and Al's by about 5%. Merely rerunning an Ir boundary that rearranges changed its strength by up to 12%. Doubling the cell's narrow side lowered the strength of Mo's Σ5 (310) by 11%, and made the Σ3 (111) of Mo and W give way sooner too, but didn't change that of NiAl's Σ5 (310). A second code, our DFT code, with the unstretched cell's height and shear relaxed, gave seven r²SCAN strengths from 5% lower to 0.5% higher. ", "lab_check": "Ideal strengths of grain boundaries have no lab check, as real ones fail from flaws at far lower stresses.", "doubts": ["Some of these results are doubtful; see the notes after them."], "the_upper_grain's_perfect_crystal": {"strain_percent_and_stress_GPa": {"r²SCAN": [[0.0, 0.0], [3.0, 5.5], [6.0, 10.2], [9.0, 14.2], [12.0, 17.2], [15.0, 19.8], [18.0, 21.7], [21.0, 23.0], [24.0, 23.8], [27.0, 24.3], [30.0, 24.5], [33.0, 24.6], [33.75, 24.6], [34.5, 24.6], [36.0, 24.5], [39.0, 24.3], [42.0, 23.8]], "PBEsol": [[0.0, 0.0], [3.0, 5.8], [6.0, 10.6], [9.0, 14.6], [12.0, 17.9], [15.0, 20.5], [18.0, 22.4], [21.0, 23.8], [24.0, 24.7], [27.0, 25.2], [30.0, 25.5], [33.0, 25.6], [34.5, 25.6], [35.25, 25.6], [36.0, 25.6], [39.0, 25.4], [42.0, 25.1]], "RPBE": [[0.0, -0.1], [3.0, 4.2], [6.0, 7.8], [9.0, 10.8], [12.0, 13.2], [15.0, 15.1], [18.0, 16.6], [21.0, 17.5], [24.0, 18.1], [27.0, 18.5], [30.0, 18.7], [33.0, 18.7], [33.75, 18.7], [34.5, 18.7], [36.0, 18.7], [39.0, 18.4], [42.0, 18.1]]}, "strength_GPa": {"r²SCAN": 24.6, "PBEsol": 25.6, "RPBE": 18.7}, "r²SCAN_at_the_highest_stress": {"mean_sideways_stress_GPa": 16.4, "shear_stress_on_the_plane_GPa": 1.5}}, "the_lower_grain's_perfect_crystal": {"strain_percent_and_stress_GPa": {"r²SCAN": [[0.0, 0.1], [3.0, 7.1], [6.0, 12.8], [9.0, 17.2], [12.0, 20.5], [15.0, 22.8], [18.0, 24.2], [21.0, 24.8], [21.75, 24.8], [22.5, 24.8], [24.0, 24.6], [27.0, 23.8], [30.0, 22.5]], "PBEsol": [[0.0, 0.1], [3.0, 7.4], [6.0, 13.2], [9.0, 17.8], [12.0, 21.2], [15.0, 23.6], [18.0, 25.1], [21.0, 25.9], [24.0, 25.9], [24.75, 25.8], [25.5, 25.7], [27.0, 25.3], [30.0, 24.2], [33.0, 22.8]], "RPBE": [[0.0, 0.0], [3.0, 5.4], [6.0, 9.6], [9.0, 13.0], [12.0, 15.6], [15.0, 17.3], [18.0, 18.4], [21.0, 18.8], [21.75, 18.8], [22.5, 18.8], [24.0, 18.7], [27.0, 18.0], [30.0, 17.0]]}, "strength_GPa": {"r²SCAN": 24.8, "PBEsol": 25.9, "RPBE": 18.8}, "r²SCAN_at_the_highest_stress": {"mean_sideways_stress_GPa": 9.3, "shear_stress_on_the_plane_GPa": 0.0}}, "the_boundary": {"strain_percent_and_stress_GPa": {"r²SCAN": [[0.0, -0.2], [3.0, 5.9], [6.0, 10.7], [9.0, 13.7], [12.0, 15.8], [13.5, 16.9], [14.25, 17.3], [15.0, 9.9, "not fully relaxed"]], "PBEsol": [[0.0, -0.2], [3.0, 6.1], [6.0, 11.0], [9.0, 14.9], [12.0, 16.7], [15.0, 19.0], [15.75, 19.4], [16.5, 15.4], [18.0, 13.2, "not fully relaxed"], [21.0, 12.5, "not fully relaxed"], [24.0, 12.6, "not fully relaxed"]], "RPBE": [[0.0, -0.3], [3.0, 4.3], [6.0, 8.0], [9.0, 10.8], [12.0, 12.1], [15.0, 13.2], [15.75, 9.0, "not fully relaxed"], [16.5, 9.1, "not fully relaxed"], [18.0, 9.1, "not fully relaxed"]]}, "last_stress_before_it_first_gave_way_GPa": {"PBEsol": 14.9}, "strength_GPa": {"r²SCAN": 17.3, "PBEsol": 19.4, "RPBE": 13.2}, "r²SCAN_at_the_highest_stress": {"mean_sideways_stress_GPa": 11.0, "shear_stress_on_the_plane_GPa": 1.1}, "r²SCAN_structures": {"most_stretched_bond": {"atoms": "Cu–Cu", "length_A": {"at_0_percent": 2.74, "at_the_highest_stress": 4.15}, "its_nearer_atom_from_a_boundary_A": 0.3}, "roomiest_hole": {"at_0_percent": {"radius_to_the_nearest_nucleus_A": 1.8, "that_atom's_first_distance_from_a_boundary_A": 1}, "at_the_highest_stress": {"radius_to_the_nearest_nucleus_A": 2.2, "that_atom's_first_distance_from_a_boundary_A": 0}, "at_15_percent_not_fully_relaxed": {"radius_to_the_nearest_nucleus_A": 2.8, "that_atom's_first_distance_from_a_boundary_A": 7}}, "largest_sideways_slip_between_neighbours_A": {"at_the_highest_stress": 0.6, "at_15_percent_not_fully_relaxed": 0.8}}}, "result": {"strength_GPa": {"r²SCAN": 17.3, "PBEsol": 19.4, "RPBE": 13.2}, "change_from_the_weaker_perfect_grain_percent": {"r²SCAN": -29.5, "PBEsol": -24.2, "RPBE": -29.2}, "agreement": "The methods span 32% of the highest strength. In r²SCAN, PBEsol and RPBE it's weaker than the weaker perfect grain. In PBEsol a boundary rearranged before its highest stress, so that comparison is less sure."}, "structure": {"about": "The bicrystal at its highest stress, relaxed in r²SCAN, in Cartesian Å. Its boundaries began near 0.5 and 0.9 of its height.", "cell": [[2.533, 0.0, 0.0], [1.267, 6.582, 0.0], [0.0, 2.156, 31.214]], "atoms": ["Cu 2.54 5.92 0.26", "Cu 2.54 1.65 0.89", "Cu 1.27 3.91 1.43", "Cu 1.28 6.30 2.60", "Cu 1.27 2.02 3.26", "Cu 2.54 4.27 3.77", "Cu 1.28 0.09 4.91", "Cu 2.55 2.35 5.69", "Cu 1.28 4.67 6.04", "Cu 2.55 1.04 8.30", "Cu 1.28 3.20 8.14", "Cu 2.55 5.41 8.27", "Cu 1.28 1.86 10.48", "Cu 2.55 4.04 10.51", "Cu 1.28 6.22 10.49", "Cu 2.55 2.66 12.72", "Cu 1.29 4.87 12.90", "Cu 2.55 7.03 12.66", "Cu 1.28 3.41 15.01", "Cu 2.54 5.77 15.25", "Cu 2.54 1.49 16.46", "Cu 2.54 3.97 17.24", "Cu 2.54 6.41 17.98", "Cu 1.27 2.27 18.77", "Cu 1.28 4.72 19.53", "Cu 1.27 7.15 20.31", "Cu 2.54 3.01 21.08", "Cu 2.54 5.45 21.86", "Cu 2.54 7.89 22.63", "Cu 1.27 3.75 23.39", "Cu 1.27 6.19 24.17", "Cu 2.54 2.05 24.93", "Cu 2.54 4.49 25.72", "Cu 2.54 6.94 26.48", "Cu 1.27 2.76 27.25", "Cu 1.27 5.26 27.99", "Cu 1.27 7.75 29.00", "Cu 1.27 3.42 29.79", "Cu 2.54 5.73 30.28"]}, "notes_on_the_results": {"doubts": ["At its highest point in r²SCAN, PBEsol and RPBE the fixed cell also bears a shear stress, of up to 15% of its strength, so grains that were free to slide might give another value.", "In PBEsol, the boundary gave way in part before its highest stress, so that is a rearranged structure's, and may depend much on the steps and the shaking."]}, "run_times": ["r²SCAN stresses of the perfect crystal, for its lattice, in VASP (1 atoms): 138 s on 16 vCPUs (AMD EPYC).", "PBEsol stresses of the perfect crystal, for its lattice, in VASP (1 atoms): 50 s on 16 vCPUs (AMD EPYC).", "RPBE stresses of the perfect crystal, for its lattice, in VASP (1 atoms): 86 s on 16 vCPUs (AMD EPYC).", "r²SCAN relaxation in VASP, 8 runs (39 atoms): 2,026 to 12,784 s each on 32 vCPUs (AMD EPYC, Intel Xeon).", "PBEsol relaxation in VASP, 11 runs (39 atoms): 629 to 4,421 s each on 32 vCPUs (AMD EPYC, Intel Xeon).", "RPBE relaxation in VASP, 9 runs (39 atoms): 558 to 4,566 s each on 32 vCPUs (AMD EPYC, Intel Xeon).", "r²SCAN relaxation in VASP, 30 runs (1 atoms): 133 to 301 s each on 16 vCPUs (AMD EPYC, Intel Xeon).", "PBEsol relaxation in VASP, 31 runs (1 atoms): 38 to 111 s each on 16 vCPUs (AMD EPYC, Intel Xeon).", "RPBE relaxation in VASP, 30 runs (1 atoms): 49 to 94 s each on 16 vCPUs (AMD EPYC, Intel Xeon)."]}